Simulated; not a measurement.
{"material": "P6₃/mmc TlInS₂(0001) on P-3m1 AgBiS₂(0001)", "family": "junctions of semiconductors and insulators", "design": {"substrate": "AgBiS2", "film": "TlInS2", "fit": 1}, "method": "Our DFT code. r²SCAN+rVV10 with PAW at 480 eV and a dipole correction, on two stoichiometric slabs that meet at one interface, in vacuum. A metal's slab is about 12 Å thick, and another's about 18 to 22 Å, or less in the densest crystals. The learned potential PET-MAD, with D3, thins the strained film, relaxes each slab's far face, and searches the placings of a few stored endings. It moves a magnetic metal, and some other magnets, only as a whole, and those thin as a usual metal does. For up to three pairs of endings, DFT then relaxes up to 6 Å on each side of the interface, with the rest of the film rigid, and the same atoms of each slab alone. The values are those of the pair with the highest work of separation less the cost of its two cuts, which is the potential's less what the bare slabs gain in DFT. Band edges are the unstrained bulk crystals' in HSE06, plus spin–orbit shifts from r²SCAN in VASP where an element is as heavy as Cu (in a magnet, only with Se, Br, Te or I). They are lined up by the atoms' potentials in each slab's middle, and followed to the interface along any field there. Where a metal's carriers enter r²SCAN's own bands, they are read just behind the relaxed atoms. The crystals were relaxed once beforehand in VASP's r²SCAN+rVV10, and PET-MAD ranked their faces.", "check_against_measurements": {"summary": "The valence offsets were compared with published measurements on 103 pairs, whatever face was measured, and the conduction offsets on 40, many of them derived from measured gaps. They were 0.91 and 0.93 eV off (root mean square). Half of the valence offsets were within 0.38 eV, but 19 missed by over 1 eV, and the worst by 3.9 eV. Sorted afterwards, those with a face that is said to be made neutral by a partly filled plane, or with a warning of a field, did no better than predicting no change, and those with a gap of over 6 eV were about 1.2 eV off. The work and the dipole are unchecked. About a fifth of the library was added after this comparison: most of its magnets, ordered alloys and semimetals, every crystal of over 24 atoms, and those with Pr, Nd or a noble gas.", "properties": {"valence offset": {"bar": "missed, with a mean error in a change of 0.92 eV, against a bar of 0.35 and 1.76 for predicting no change", "least_change_taken_as_resolved": "0.95 eV"}, "conduction offset": {"bar": "missed, with a mean error in a change of 0.70 eV, against a bar of 0.35 and 1.42 for predicting no change", "least_change_taken_as_resolved": "0.95 eV"}}}, "no_result": "The band edges of bulk AgBiS₂ couldn't be calculated, so no DFT was run on the interface. The electrons did not reach self-consistency.", "run_times": ["structure search with the learned potential PET-MAD and D3 (72 atoms): 180 s on 16 vCPUs (AMD EPYC).", "r²SCAN+rVV10 potentials and edges of a bulk crystal in our DFT code, 2 runs (8 to 12 atoms): 5 s each on 16 vCPUs (AMD EPYC).", "HSE06 band edges of a bulk crystal in our DFT code, 2 runs (8 to 12 atoms): 12 to 21 s each on 16 vCPUs (AMD EPYC, Intel Xeon)."]}